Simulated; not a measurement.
{"formula": "Na2UPo3", "space_group": "C2/m", "property": "Bader charges", "method": {"name": "r²SCAN+rVV10, with Bader's analysis of the density", "program": "our DFT code", "known_error": "In our tests on over 100 crystals, our DFT code's and VASP's mean charges of an element differed by 0.01 e in the median, and by about 0.3 e at most, in perchlorates, where our DFT code's match a calculation with all the electrons."}, "notes": ["A Bader charge is not an oxidation state: in a salt it's usually smaller, and in an alloy it also counts how the atoms share the space.", "Our own script averages the atoms' charges, and gives any maximum of the density on a bond between two like atoms of a non-metal or metalloid to those atoms.", "Electrons between the atoms, as in an electride, count as an atom's unless the density has a maximum there.", "The values leave out spin–orbit coupling.", "The remaining notes are on the crystal's structure and ground state.", "Nearly all the compounds of Po from which the hull is built are copies of like elements' compounds, so a missing competing phase is likelier than usual.", "A partly filled 5f shell has several states in r²SCAN, and a calculation can end in one that is up to 0.1 eV per atom above the lowest, with another gap and another ranking of the magnetic orders. In our tests, r²SCAN's volumes for metals with moments on uranium ran from 4% too small to 7% too large.", "DFT can miss strong correlation in the 5f bands of uranium, so the real states at the Fermi level may be quite different.", "The ground state's band edges weren't searched for again with spin–orbit coupling, so its gap with that may be too wide. The ground state's two gaps alone don't show whether spin–orbit coupling has inverted the bands.", "r²SCAN+rVV10 can give a metal moments that are too large, or that the real one lacks, and can choose the wrong order."], "caution": "The crystal's structure or ground state is in some doubt; see the notes after the results.", "structure": {"cell": {"a": 7.902, "b": 13.693, "c": 8.025, "beta": 109.21}, "sites": [["Na", "2a", 0, 0, 0], ["Na", "2d", 0, 0.5, 0.5], ["Na", "4g", 0, 0.3386, 0], ["U", "4h", 0, 0.1674, 0.5], ["Po", "4i", 0.232, 0, 0.7394], ["Po", "8j", 0.2455, 0.1741, 0.2604]], "relaxed_in": "r²SCAN+rVV10", "starting_structure": "a guess, made by putting other elements into another crystal's structure, with its cell estimated from like compounds, by learned potentials and a fit to DFT's volumes"}, "values": {"mean_charges_e": {"Na": 0.84, "U": 1.67, "Po": -1.12}, "mean_basin_volumes_Å3": {"Na": 10.4, "U": 24.2, "Po": 53.3}}, "ground_state": {"method": "r²SCAN+rVV10", "program": "our DFT code", "energy_above_hull_meV_per_atom": 0, "magnetic_order": "antiferromagnetic", "kind_of_order_is_decided_in_this_method": false}, "notes_on_the_results": {"notes": ["The remaining notes are on the crystal's structure and ground state.", "The ground state's moments on uranium are the spins alone, without the orbital moments that spin–orbit coupling brings. The real moments on uranium, and their order, may be quite different, and in many such metals they vanish.", "The magnetic order is undecided, since the lowest states are too close to rank with confidence.", "The ground state's bands, in r²SCAN+rVV10, touch or overlap only slightly, and that functional can close a real gap."]}, "run_times": {"this_property": ["Our DFT code, r²SCAN+rVV10 single point with Bader charges (24 atoms, 120 k-points, spin-polarised): 4.0 min on 16 vCPUs (Intel Xeon)."]}}